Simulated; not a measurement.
{"material": "P3₁21 AlPO₄(0001) on P-3m1 HfS₂(0001)", "family": "junctions of semiconductors and insulators", "design": {"substrate": "HfS2", "film": "AlPO4", "fit": 1}, "method": "One abrupt interface between two stoichiometric slabs in vacuum, at 0 K, with the film strained to the substrate. Indices are on the axes of each space group's standard setting. Each crystal was relaxed beforehand in r²SCAN+rVV10 in VASP. The learned potential PET-MAD ranked its faces and endings, and with D3 chose the arrangement, and but for magnetic metals and some other magnets set the film's thinning and inner displacements and each slab's far face, which DFT holds as they are. r²SCAN+rVV10 in our DFT code (PAW, 480 eV, dipole correction) relaxed up to 6 Å on each side of the interface, and the same atoms of each slab alone, for up to three pairs of endings. The values are those of the pair with the highest work of separation less the cost of its two cuts, which is the potential's less what the bare slabs gain in DFT. Band edges are those of the unstrained bulk crystals in HSE06, plus any spin–orbit shift from r²SCAN in VASP, lined up by the atoms' potentials in each slab's middle, and followed to the interface along any field there.", "check_against_measurements": {"summary": "The valence offsets were compared with published measurements on 103 pairs, whatever face was measured, and the conduction offsets on 40, many of them derived from measured gaps. They were 0.91 and 0.93 eV off (root mean square). Half of the valence offsets were within 0.38 eV, but 19 missed by over 1 eV, and the worst by 3.9 eV. Sorted afterwards, those with a face that is said to be made neutral by a partly filled plane, or with a warning of a field, did no better than predicting no change, and those with a gap of over 6 eV were about 1.2 eV off. The work and the dipole are unchecked. About a fifth of the library was added after this comparison: most of its magnets, ordered alloys and semimetals, every crystal of over 24 atoms, and those with Pr, Nd or a noble gas.", "properties": {"valence offset": {"bar": "missed, with a mean error in a change of 0.92 eV, against a bar of 0.35 and 1.76 for predicting no change", "least_change_taken_as_resolved": "0.95 eV"}, "conduction offset": {"bar": "missed, with a mean error in a change of 0.70 eV, against a bar of 0.35 and 1.42 for predicting no change", "least_change_taken_as_resolved": "0.95 eV"}}}, "warnings": ["Nothing tests how far the two crystals would react in time, or whether this interface could be grown. Other faces, endings or oxygen contents can give very different values."], "caution": "Some of these results are doubtful; see the notes after them.", "substrate": {"formula": "HfS2", "space_group": "P-3m1", "lattice_lengths_A": [3.63, 3.63, 5.885], "face": "(0001)", "cells_in_the_ending": 1, "outer_planes_before_relaxing": "S, Hf at 1.4 Å, S at 2.9 Å", "on_the_relaxed_bare_face": "each element's outermost atom lies at a depth of 0.0 Å for S and 1.4 Å for Hf", "hse06_gap_eV": 1.85, "r2scan_rvv10_gap_without_spin_orbit_coupling_eV": 1.33, "spin_orbit_coupling_included": true, "bare_ionisation_energy_eV": 6.81, "bare_electron_affinity_eV": 4.96}, "film": {"formula": "AlPO4", "space_group": "P3_121", "lattice_lengths_A": [4.892, 4.892, 10.883], "face": "(0001)", "cells_in_the_ending": 2, "outer_planes_before_relaxing": "Al, O₂ at 0.7 Å, O₂ at 1.3 Å, P₂ at 1.8 Å", "on_the_relaxed_bare_face": "each element's outermost atom lies at a depth of 0.0 Å for O, 0.7 Å for Al and 1.2 Å for P", "note": "The lattice lengths are the unstrained crystal's, and the bare levels the strained film's.", "hse06_gap_eV": 7.84, "r2scan_rvv10_gap_without_spin_orbit_coupling_eV": 6.56, "spin_orbit_coupling_included": false, "bare_ionisation_energy_eV": 9.19, "bare_electron_affinity_eV": 1.35}, "fit": "4 cells of AlPO₄(0001) on 7 of HfS₂(0001), with [11-20] along [5-4-10], in 79.9 Å² and 228 atoms; the film is strained by −1.8% and −1.8% in the plane and +0.7% along its normal", "values": {"valence_offset_eV": -1.31, "conduction_offset_eV": 4.69, "work_of_separation_J_per_m2": 0.34, "shortest_distance_across_A": 2.56, "interface_dipole_eV": 1.08, "alignment": "straddling (type I), with the lower conduction edge in HfS₂ and the higher valence edge in HfS₂"}, "standard_errors": {}, "definitions": {"valence_offset_eV": "The film's valence edge less the substrate's.", "conduction_offset_eV": "The film's conduction edge less the substrate's.", "work_of_separation_J_per_m2": "The energy to part the interface into two relaxed slabs, with the film still strained.", "shortest_distance_across_A": "The shortest distance between an atom of the substrate and one of the film.", "interface_dipole_eV": "How far joining raises the film's levels against the substrate's, from where a common vacuum level puts them."}, "search": ["the learned potential PET-MAD, with D3's dispersion, relaxed 32 placings, and has a work of separation of 0.40 J/m² for this one", "HfS₂ ends, before relaxing and in one cell of its face, in S, Hf at 1.4 Å, S at 2.9 Å", "AlPO₄(0001) is made neutral by a partly filled outer plane, and ends, before relaxing and in 2 cells of its face, in Al, O₂ at 0.7 Å, O₂ at 1.3 Å, P₂ at 1.8 Å", "AlPO₄ is chiral, and the search may have laid it in either hand"], "other_endings": [], "bonding": "shortest distance across 2.56 Å (Al–S, the film's atom first); contacts within 1.17 times their covalent radii and 0.7 Å of both atoms' shortest: Al–S 1.3 per nm² at 2.56 Å", "structure": {"cell_A": [[-1.815, 9.431, 0.0], [-7.26, -6.287, 0.0], [0.0, 0.0, 57.6]], "symbols": "S Hf S S Hf S S Hf S S Hf S S Hf S S Hf S S Hf S S Hf S S Hf S S Hf S S Hf S S Hf S S Hf S S Hf S S Hf S S Hf S S Hf S S Hf S S Hf S S Hf S S Hf S S Hf S S Hf S S Hf S S Hf S S Hf S S Hf S S Hf S Al O O O O P P O O O O Al Al O O O O P P O O O O Al Al O O O O P P O O O O Al Al O O O O P P O O O O Al Al O O O O P P O O O O Al Al O O O O P P O O O O Al Al O O O O P P O O O O Al Al O O O O P P O O O O Al Al O O O O P P O O O O Al Al O O O O P P O O O O Al Al O O O O P P O O O O Al Al O O O O P P O O O O Al", "substrate_atoms": 84, "positions_from_the_learned_potential_A": [[-3.63, -2.1, 6.88], [-5.45, -3.16, 8.31], [-5.45, -1.06, 9.75], [-3.63, -2.1, 12.76], [-5.44, -3.14, 14.19], [-5.44, -1.05, 15.63], [-3.63, -2.1, 18.64], [-5.44, -3.14, 20.08], [-5.44, -1.05, 21.51], [-3.67, -2.1, 24.46], [-5.41, -3.14, 25.93], [-5.44, -1.08, 27.36], [-5.45, 1.04, 6.88], [-7.27, -0.01, 8.31], [-7.26, 2.09, 9.75], [-5.44, 1.05, 12.76], [-7.26, 0.0, 14.19], [-7.26, 2.1, 15.63], [-5.44, 1.05, 18.64], [-7.26, 0.0, 20.08], [-7.26, 2.1, 21.51], [-5.5, 1.07, 24.52], [-7.27, -0.07, 25.97], [-7.28, 2.05, 27.47], [-1.82, 1.04, 6.88], [-3.64, -0.01, 8.31], [-3.63, 2.09, 9.75], [-1.81, 1.05, 12.76], [-3.63, 0.0, 14.19], [-3.63, 2.1, 15.63], [-1.81, 1.05, 18.64], [-3.63, 0.0, 20.08], [-3.63, 2.1, 21.51], [-1.81, 1.09, 24.54], [-3.66, 0.0, 25.92], [-3.67, 2.08, 27.42], [-3.63, 4.18, 6.88], [-5.45, 3.13, 8.31], [-5.45, 5.23, 9.75], [-3.63, 4.19, 12.76], [-5.44, 3.14, 14.19], [-5.44, 5.24, 15.63], [-3.63, 4.19, 18.64], [-5.44, 3.14, 20.08], [-5.44, 5.24, 21.51], [-3.65, 4.16, 24.52], [-5.46, 3.15, 25.98], [-5.44, 5.26, 27.36], [-7.26, 4.18, 6.88], [-1.82, 9.42, 8.31], [-7.26, -4.2, 9.75], [-7.26, 4.19, 12.76], [0.0, 0.0, 14.19], [-7.26, -4.19, 15.63], [-7.26, 4.19, 18.64], [0.0, 0.0, 20.08], [-7.26, -4.19, 21.51], [-7.3, 4.16, 24.55], [-0.07, -0.04, 25.96], [-7.25, -4.22, 27.44], [-7.26, -2.1, 6.88], [-1.82, 3.13, 8.31], [-1.82, 5.23, 9.75], [-7.26, -2.1, 12.76], [-1.81, 3.14, 14.19], [-1.81, 5.24, 15.63], [-7.26, -2.1, 18.64], [-1.81, 3.14, 20.08], [-1.81, 5.24, 21.51], [-7.3, -2.14, 24.54], [-1.88, 3.18, 26.01], [-1.86, 5.29, 27.37], [-1.82, 7.33, 6.88], [-3.64, 6.27, 8.31], [-1.82, -1.06, 9.75], [-1.81, 7.33, 12.76], [-3.63, 6.29, 14.19], [-1.81, -1.05, 15.63], [-1.81, 7.33, 18.64], [-3.63, 6.29, 20.08], [-1.81, -1.05, 21.51], [-1.79, 7.35, 24.51], [-3.64, 6.32, 25.91], [-1.88, -1.05, 27.31], [-3.74, 5.94, 49.38], [-4.15, 4.57, 50.44], [-3.22, -0.42, 50.72], [-5.39, 2.52, 49.31], [-4.72, -1.96, 49.36], [-4.37, 3.56, 49.27], [-3.57, -0.9, 49.4], [-2.99, 3.15, 48.72], [-6.81, -0.22, 48.78], [-4.73, 4.86, 48.2], [-3.9, 0.08, 48.25], [-1.83, 3.45, 47.48], [-5.49, 0.4, 47.58], [-1.93, 5.02, 46.73], [-5.59, 1.89, 46.72], [-2.15, 2.44, 46.12], [-5.78, -0.73, 46.23], [-2.63, 5.8, 45.62], [-1.73, 1.07, 45.6], [-3.88, 5.06, 45.11], [-2.98, 0.35, 45.11], [-5.29, 2.8, 44.44], [-4.38, -1.92, 44.44], [-4.23, 4.0, 43.77], [-3.33, -0.72, 43.77], [-2.8, 3.29, 43.11], [-6.43, 0.15, 43.11], [-4.95, 4.82, 42.41], [-4.05, 0.1, 42.41], [-1.84, 3.54, 41.94], [-5.47, 0.4, 41.94], [-1.89, 4.99, 41.46], [-5.52, 1.84, 41.46], [-2.25, 2.62, 40.79], [-5.88, -0.52, 40.79], [-2.64, 5.82, 40.12], [-1.73, 1.11, 40.12], [-3.97, 4.93, 39.46], [-3.06, 0.22, 39.46], [-5.2, 2.9, 38.76], [-4.29, -1.82, 38.76], [-4.24, 3.98, 38.29], [-3.33, -0.73, 38.29], [-2.96, 3.3, 37.8], [-6.59, 0.16, 37.8], [-4.82, 4.79, 37.14], [-3.92, 0.08, 37.14], [-1.86, 3.53, 36.47], [-5.49, 0.39, 36.47], [-1.96, 5.12, 35.8], [-5.59, 1.98, 35.8], [-2.21, 2.49, 35.12], [-5.84, -0.65, 35.12], [-2.58, 5.87, 34.61], [-1.73, 1.13, 34.64], [-3.75, 5.19, 33.92], [-2.91, 0.35, 34.05], [-5.07, 3.01, 33.58], [-4.18, -1.86, 33.5], [-4.25, 4.17, 32.57], [-3.01, -0.78, 32.71], [-2.77, 3.75, 31.76], [-6.04, 0.09, 32.35], [-5.14, 5.15, 31.31], [-3.82, -0.11, 31.27], [-1.46, 4.17, 31.1], [-5.18, 0.56, 31.17], [-1.1, 5.61, 31.22], [-5.15, 2.12, 31.12], [-1.35, 3.58, 29.65], [-5.98, 0.36, 29.84], [-7.31, -3.91, 29.93], [-6.46, -1.91, 49.38], [-6.87, -3.29, 50.44], [-7.75, 1.15, 50.72], [-0.85, 0.95, 49.31], [-2.0, 5.9, 49.36], [-7.09, -4.29, 49.27], [-8.11, 0.67, 49.4], [-5.72, -4.71, 48.72], [-2.27, -1.8, 48.78], [-7.46, -3.0, 48.2], [-8.44, 1.65, 48.25], [-6.37, 5.03, 47.48], [-2.77, 8.26, 47.58], [-4.65, -2.84, 46.73], [-1.05, 0.32, 46.72], [-6.69, 4.01, 46.12], [-3.06, 7.13, 46.23], [-5.36, -2.06, 45.62], [-6.27, 2.64, 45.6], [-6.61, -2.8, 45.11], [-7.51, 1.92, 45.11], [-0.76, 1.23, 44.44], [-1.66, 5.94, 44.44], [-6.96, -3.86, 43.77], [-7.86, 0.85, 43.77], [-5.52, -4.57, 43.11], [-1.89, -1.42, 43.11], [-7.68, -3.04, 42.41], [-8.58, 1.67, 42.41], [-6.38, 5.11, 41.94], [-2.75, 8.26, 41.94], [-4.61, -2.87, 41.46], [-0.98, 0.27, 41.46], [-6.79, 4.2, 40.79], [-3.16, 7.34, 40.79], [-5.36, -2.03, 40.12], [-6.27, 2.68, 40.12], [-6.69, -2.93, 39.46], [-7.6, 1.79, 39.46], [-0.66, 1.32, 38.76], [-1.57, 6.04, 38.76], [-6.96, -3.88, 38.29], [-7.87, 0.84, 38.29], [-5.68, -4.56, 37.8], [-2.05, -1.41, 37.8], [-7.55, -3.07, 37.14], [-8.45, 1.65, 37.14], [-6.39, 5.1, 36.47], [-2.76, 8.25, 36.47], [-4.68, -2.73, 35.8], [-1.06, 0.41, 35.8], [-6.75, 4.06, 35.12], [-3.12, 7.21, 35.12], [-5.24, -1.97, 34.61], [-6.2, 2.72, 34.57], [-6.43, -2.76, 34.07], [-7.3, 1.94, 33.88], [-0.69, 1.23, 33.54], [-1.45, 6.06, 33.64], [-6.78, -3.98, 32.95], [-7.71, 0.67, 32.57], [-7.34, 4.57, 32.14], [-1.39, -1.06, 32.03], [-7.6, -3.1, 31.67], [-8.08, 1.92, 31.2], [-6.57, 4.91, 30.84], [-2.36, 8.62, 30.75], [-5.55, -3.41, 30.12], [-0.46, 0.71, 30.43], [-6.63, 3.78, 29.8], [-2.72, 7.77, 29.61], [-6.64, 2.06, 30.0]], "relaxed_positions_A": [[-3.63, -2.1, 6.88], [-5.45, -3.16, 8.31], [-5.45, -1.06, 9.75], [-3.63, -2.1, 12.76], [-5.44, -3.14, 14.19], [-5.44, -1.05, 15.63], [-3.63, -2.1, 18.64], [-5.44, -3.14, 20.08], [-5.44, -1.05, 21.51], [-3.65, -2.1, 24.46], [-5.41, -3.14, 25.92], [-5.44, -1.07, 27.35], [-5.45, 1.04, 6.88], [-7.27, -0.01, 8.31], [-7.26, 2.09, 9.75], [-5.44, 1.05, 12.76], [-7.26, 0.0, 14.19], [-7.26, 2.1, 15.63], [-5.44, 1.05, 18.64], [-7.26, 0.0, 20.08], [-7.26, 2.1, 21.51], [-5.48, 1.07, 24.51], [-7.26, -0.05, 25.95], [-7.28, 2.06, 27.45], [-1.82, 1.04, 6.88], [-3.64, -0.01, 8.31], [-3.63, 2.09, 9.75], [-1.81, 1.05, 12.76], [-3.63, 0.0, 14.19], [-3.63, 2.1, 15.63], [-1.81, 1.05, 18.64], [-3.63, 0.0, 20.08], [-3.63, 2.1, 21.51], [-1.81, 1.1, 24.53], [-3.66, 0.0, 25.92], [-3.66, 2.08, 27.42], [-3.63, 4.18, 6.88], [-5.45, 3.13, 8.31], [-5.45, 5.23, 9.75], [-3.63, 4.19, 12.76], [-5.44, 3.14, 14.19], [-5.44, 5.24, 15.63], [-3.63, 4.19, 18.64], [-5.44, 3.14, 20.08], [-5.44, 5.24, 21.51], [-3.64, 4.18, 24.52], [-5.45, 3.15, 25.97], [-5.44, 5.26, 27.36], [-7.26, 4.18, 6.88], [-1.82, 9.42, 8.31], [-7.26, -4.2, 9.75], [-7.26, 4.19, 12.76], [0.0, 0.0, 14.19], [-7.26, -4.19, 15.63], [-7.26, 4.19, 18.64], [0.0, 0.0, 20.08], [-7.26, -4.19, 21.51], [-7.29, 4.16, 24.54], [-0.06, -0.03, 25.94], [-7.24, -4.21, 27.44], [-7.26, -2.1, 6.88], [-1.82, 3.13, 8.31], [-1.82, 5.23, 9.75], [-7.26, -2.1, 12.76], [-1.81, 3.14, 14.19], [-1.81, 5.24, 15.63], [-7.26, -2.1, 18.64], [-1.81, 3.14, 20.08], [-1.81, 5.24, 21.51], [-7.29, -2.14, 24.53], [-1.87, 3.18, 26.01], [-1.84, 5.29, 27.37], [-1.82, 7.33, 6.88], [-3.64, 6.27, 8.31], [-1.82, -1.06, 9.75], [-1.81, 7.33, 12.76], [-3.63, 6.29, 14.19], [-1.81, -1.05, 15.63], [-1.81, 7.33, 18.64], [-3.63, 6.29, 20.08], [-1.81, -1.05, 21.51], [-1.79, 7.35, 24.5], [-3.64, 6.32, 25.93], [-1.86, -1.04, 27.32], [-3.73, 5.95, 49.39], [-4.14, 4.58, 50.44], [-3.21, -0.41, 50.73], [-5.38, 2.53, 49.32], [-4.71, -1.95, 49.37], [-4.36, 3.57, 49.27], [-3.56, -0.89, 49.41], [-2.99, 3.16, 48.73], [-6.81, -0.22, 48.79], [-4.73, 4.87, 48.2], [-3.89, 0.09, 48.25], [-1.82, 3.46, 47.48], [-5.48, 0.41, 47.59], [-1.92, 5.03, 46.74], [-5.58, 1.9, 46.73], [-2.15, 2.44, 46.12], [-5.78, -0.72, 46.24], [-2.63, 5.8, 45.63], [-1.73, 1.08, 45.6], [-3.88, 5.07, 45.12], [-2.97, 0.36, 45.12], [-5.29, 2.81, 44.44], [-4.38, -1.91, 44.44], [-4.23, 4.01, 43.78], [-3.32, -0.71, 43.78], [-2.79, 3.3, 43.12], [-6.42, 0.16, 43.12], [-4.95, 4.83, 42.42], [-4.04, 0.11, 42.42], [-1.83, 3.55, 41.95], [-5.46, 0.41, 41.95], [-1.89, 5.0, 41.46], [-5.52, 1.85, 41.46], [-2.24, 2.63, 40.8], [-5.87, -0.51, 40.8], [-2.64, 5.83, 40.13], [-1.73, 1.12, 40.13], [-3.96, 4.94, 39.46], [-3.05, 0.22, 39.46], [-5.19, 2.91, 38.77], [-4.29, -1.81, 38.77], [-4.23, 3.99, 38.3], [-3.32, -0.72, 38.3], [-2.95, 3.31, 37.81], [-6.58, 0.17, 37.81], [-4.82, 4.8, 37.14], [-3.91, 0.09, 37.14], [-1.85, 3.54, 36.48], [-5.48, 0.4, 36.48], [-1.96, 5.13, 35.81], [-5.59, 1.99, 35.81], [-2.2, 2.5, 35.12], [-5.83, -0.64, 35.12], [-2.58, 5.88, 34.63], [-1.73, 1.13, 34.65], [-3.76, 5.2, 33.95], [-2.91, 0.36, 34.06], [-5.08, 3.01, 33.58], [-4.18, -1.86, 33.5], [-4.25, 4.19, 32.59], [-3.02, -0.77, 32.73], [-2.77, 3.76, 31.76], [-6.04, 0.08, 32.35], [-5.15, 5.15, 31.32], [-3.82, -0.12, 31.27], [-1.46, 4.16, 31.11], [-5.17, 0.55, 31.18], [-1.08, 5.6, 31.21], [-5.14, 2.1, 31.14], [-1.36, 3.56, 29.67], [-5.98, 0.37, 29.85], [-7.32, -3.93, 29.98], [-6.46, -1.91, 49.39], [-6.87, -3.28, 50.44], [-7.75, 1.16, 50.73], [-0.85, 0.96, 49.32], [-1.99, 5.91, 49.37], [-7.08, -4.29, 49.27], [-8.1, 0.68, 49.41], [-5.71, -4.7, 48.73], [-2.27, -1.79, 48.79], [-7.45, -2.99, 48.2], [-8.43, 1.66, 48.25], [-6.36, 5.03, 47.48], [-2.76, 8.27, 47.59], [-4.65, -2.83, 46.74], [-1.04, 0.33, 46.73], [-6.68, 4.02, 46.12], [-3.06, 7.14, 46.24], [-5.35, -2.05, 45.63], [-6.26, 2.65, 45.6], [-6.6, -2.79, 45.12], [-7.51, 1.93, 45.12], [-0.75, 1.23, 44.44], [-1.66, 5.95, 44.44], [-6.95, -3.85, 43.78], [-7.86, 0.86, 43.78], [-5.51, -4.56, 43.12], [-1.88, -1.41, 43.12], [-7.67, -3.03, 42.42], [-8.58, 1.68, 42.42], [-6.37, 5.12, 41.95], [-2.74, 8.26, 41.95], [-4.61, -2.86, 41.46], [-0.98, 0.28, 41.46], [-6.78, 4.2, 40.8], [-3.15, 7.35, 40.8], [-5.36, -2.02, 40.13], [-6.27, 2.69, 40.13], [-6.68, -2.92, 39.46], [-7.59, 1.8, 39.46], [-0.66, 1.33, 38.77], [-1.56, 6.05, 38.77], [-6.95, -3.87, 38.3], [-7.86, 0.85, 38.3], [-5.67, -4.55, 37.81], [-2.04, -1.41, 37.81], [-7.54, -3.06, 37.14], [-8.45, 1.66, 37.14], [-6.39, 5.11, 36.48], [-2.76, 8.26, 36.48], [-4.68, -2.73, 35.81], [-1.05, 0.42, 35.81], [-6.74, 4.07, 35.12], [-3.11, 7.22, 35.12], [-5.24, -1.96, 34.62], [-6.19, 2.72, 34.58], [-6.43, -2.75, 34.09], [-7.3, 1.94, 33.89], [-0.7, 1.23, 33.54], [-1.47, 6.05, 33.63], [-6.78, -3.98, 32.98], [-7.7, 0.67, 32.61], [-7.36, 4.56, 32.13], [-1.4, -1.07, 32.04], [-7.6, -3.11, 31.68], [-8.09, 1.91, 31.22], [-6.58, 4.9, 30.85], [-2.36, 8.6, 30.76], [-5.55, -3.43, 30.11], [-0.47, 0.69, 30.42], [-6.63, 3.76, 29.8], [-2.71, 7.74, 29.62], [-6.64, 2.05, 30.05]], "largest_force_eV_per_A": 0.048}, "notes_on_the_results": {"warnings": ["The slab of AlPO₄ carries a field, by which its levels are put 0.12 eV higher at the interface than in its middle. The values are less sure for that.", "AlPO₄'s bare levels, and so the dipole, are those of its partly filled plane, and may be far from a real surface's. So may the line-up, where the crystals hardly bond.", "The joined cell has rearranged, moving an atom of Al in AlPO₄ by 2.2 Å, and another search could end elsewhere.", "Alone, the slab of AlPO₄ has rearranged, moving an atom of Al by 2.3 Å, much as in the joined cell. Its bare levels are that slab's, and the work is measured against it."]}, "run_times": ["structure search with the learned potential PET-MAD and D3 (228 atoms): 980 s on 16 vCPUs (AMD EPYC).", "r²SCAN+rVV10 potentials and edges of a bulk crystal in our DFT code, 2 runs (3 to 18 atoms): 5 s each on 16 vCPUs (AMD EPYC).", "HSE06 band edges of a bulk crystal in our DFT code, 2 runs (3 to 18 atoms): 8 to 13 s each on 16 vCPUs (AMD EPYC).", "r²SCAN+rVV10 relaxation of a slab in our DFT code, 3 runs (84 to 228 atoms): 29 to 737 s each on 16 vCPUs (AMD EPYC, Intel Xeon).", "r²SCAN+rVV10 single point of a slab in our DFT code (228 atoms): 712 s on 60 vCPUs (Intel Xeon).", "r²SCAN+rVV10 single point of a slab in our DFT code, 2 runs (84 to 144 atoms): 172 to 191 s each on 16 vCPUs (Intel Xeon)."]}